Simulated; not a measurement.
{"property": "cleavage", "host": "MgF2", "host_structure": "rutile-type", "plane": "(0 0 1)", "series": ["The cleavage of rutile-type MgF2", "The cleavage of rutile-type crystals on (0 0 1)"], "definition": "The work of separation is the energy to part the crystal at a cut, per unit area, and so is the sum of the two new faces' energies. The rigid one moves the two sides apart with no atom relaxed, and the traction is its slope with the opening. The cut is the one with the lowest relaxed work that was found in the plane's own cell, and the lowest work also counts any wider cell that was searched. Griffith's toughness is the stress intensity at which a sharp mode-I crack on this plane releases the lowest work, by anisotropic elasticity in plane strain. It is given as a range over the directions of the crack's front. It leaves out lattice trapping and plastic flow, so a ductile metal's real toughness is far higher. The z axis is the plane's normal, so a slab's upper face is (0 0 1).", "method": "r²SCAN in VASP 6.6.1 (a patched build), on 36 atoms that are 18.2 Å thick, in a cell of 4.61 × 4.61 Å, with about 12.5 Å of vacuum once they're apart. The learned potential PET-MAD ranked 7 cuts of the plane's own cell, and searched the lowest for other forms, in 74 relaxations from shakes and bursts of heat. It searched 2 doubled cells likewise, for reconstructions and stepped cuts, in 2186 more. r²SCAN then relaxed the starts that are listed, and every value and structure here is DFT's. No atom was added or removed, and a reconstruction of a longer period would be missed. Proposed forms in which a layer peels off were left out, since in a metastable crystal they begin another phase. So were clean faces on which the search's heat or hard shakes had put an atom on another element's site, or sunk one metal below another, which takes diffusion. The slab's middle, with 12 of its atoms, was held as in the crystal. The rest was relaxed on 16 k-points, and the energy is on 25 k-points, with Gaussian smearing of 0.07 eV and, where its faces differ, a dipole correction. A relaxation had that only if the slab has a gap and its two vacuum levels differ by over 1 eV. The closed cell has the same points in the plane, and its cut was opened by lengthening its third vector. All values are from plane waves to 600 eV and the PAW datasets Mg and F_GW_new. Stresses were corrected for the basis's Pulay stress. Moments, parallel on each face, were tried on the atoms that lose bonds, in the rigid cut and in any low slab with a gap under 0.6 eV. A magnetic state is given if it's over 4 meV lower, so where moments are just setting in, a traction can be too high by a few per cent of the peak. PBEsol and r²SCAN+rVV10 repeated the key energies, and the traction at r²SCAN's peak, as single points on its structures, strained to their own lattices, but for r²SCAN+rVV10, which is on r²SCAN's. HSE06 repeated the relaxed work on the unstrained structures and 16 k-points, with r²SCAN's change to the finer mesh added. The other functionals had the starting moments of r²SCAN's magnetic states, and tried no others. Bader's charges are from critic2. Neighbours are listed out to 2.41 Å, or to 1.22 times the nearest one's distance if that is more, and gaps are those on the k-mesh. There is no spin–orbit coupling, zero-point motion or temperature.", "known_errors": "On the cases calculated so far, the main method missed its check against published measurements, most of them taken from abstracts or at second hand: Griffith's toughness was off by 31% (0.18 MPa√m) at the median of 37 measured planes of brittle crystals, and too low in 25, and the order was right in 92% of the pairs whose measurements differ by over 30%. The plane of lowest toughness was one that is seen to cleave most readily in 36 of 47 crystals. In a sample of planes, a finer k-mesh or a thicker slab moved the work by under 1%, but by 3% where a face reconstructs deeply. Single points in a second code, our DFT code, on the same structures gave most works within 2%, and all within about 4%. With dispersion a slab still attracts its images: twice the vacuum raised such functionals' works by up to 0.013 J/m², which is 3% of a layered crystal's. A harder search of the wider cells was then added wherever a wider form competes, except in metallic elements, but such a plane may have a still lower one. The traction is that of the cut of the lowest rigid work, and on the learned potential another cut's peak is over 10% lower in 4% of planes.", "rigid_work_of_separation_J_per_m2": {"r2SCAN": 2.97, "PBEsol": 2.7, "r2SCAN+rVV10": 3.2}, "relaxed_work_of_separation_J_per_m2": {"r2SCAN": 2.35, "PBEsol": 2.09, "r2SCAN+rVV10": 2.58, "HSE06": 2.07}, "agreement_on_the_lowest_work": "The methods span 0.51 J/m², or 22% of their mean size.", "peak_traction_GPa": {"r2SCAN": 21.5, "PBEsol": 19.7, "r2SCAN+rVV10": 22.4}, "agreement_on_the_traction": "The methods span 2.7 GPa, or 13% of their mean size.", "opening_at_the_peak_r2SCAN_ang": 0.49, "Griffith_toughness_r2SCAN_MPa_sqrt_m": [0.63, 0.65], "stiffness_along_the_normal_r2SCAN_GPa": 215, "cut": {"bonds_broken_in_the_cell": "4 Mg–F of 1.99 Å", "outermost_atoms": "1 Mg + 2 F on both faces", "gap_between_its_atomic_planes_ang": 1.52, "bonds_broken_per_nm2": 18.8, "rigid_work_per_broken_bond_r2SCAN_eV": 0.98}, "perfect_crystal_r2SCAN": {"space_group": "P4_2/mnm (136)", "conventional_cell_to_which_the_indices_refer": {"a_ang": 4.61, "c_ang": 3.035}, "gap_eV": 8.1, "atoms": [{"element": "Mg", "neighbours_ang": "2 F at 1.975, 4 F at 1.988", "bader_charge_e": 1.72}, {"element": "F", "neighbours_ang": "1 Mg at 1.975, 2 Mg at 1.988", "bader_charge_e": -0.86}]}, "rigid_opening_r2SCAN": {"columns": ["opening_ang", "energy_J_per_m2", "traction_GPa", "gap_eV"], "rows": ["0 | 0.0 | 0.0 | 8.1", "0.15 | 0.107 | 13.1 | 8.01", "0.3 | 0.358 | 19.4 | 7.87", "0.45 | 0.667 | 21.4 | 7.67", "0.49 | 0.753 | 21.5 | 7.6", "0.6 | 0.986 | 21.1 | 7.42", "0.8 | 1.386 | 18.7 | 7.07", "1.05 | 1.805 | 14.8 | 6.66", "1.4 | 2.233 | 9.91 | 6.18", "1.9 | 2.596 | 5.4 | 5.74", "2.6 | 2.827 | 1.96 | 5.46", "3.6 | 2.931 | 0.46 | 5.44", "apart | 2.968 | – | 5.88"]}, "starts_on_the_coarser_mesh_r2SCAN": [{"start": "the rigid cut", "work_J_per_m2": 2.35, "ended": "as the one given"}, {"start": "a shake of the best", "work_J_per_m2": 2.35}], "relaxed_slab_r2SCAN": {"slab_gap_eV": 6.93, "ionisation_energy_of_the_highest_filled_level_which_may_be_a_surface_state_eV": 8.14, "outermost_atoms_of_either_face": [{"element": "F", "depth_ang": 0.0, "moved_outwards_ang": 0.03, "moved_sideways_ang": 0.12, "neighbours_ang": "1 Mg at 1.869, 1 Mg at 2.000", "bader_charge_e": -0.86}, {"element": "Mg", "depth_ang": 0.24, "moved_outwards_ang": -0.21, "moved_sideways_ang": 0.0, "neighbours_ang": "2 F at 1.869, 2 F at 1.897", "bader_charge_e": 1.72}, {"element": "Mg", "depth_ang": 1.42, "moved_outwards_ang": 0.13, "moved_sideways_ang": 0.0, "neighbours_ang": "2 F at 1.955, 2 F at 2.000, 2 F at 2.063", "bader_charge_e": 1.73}, {"element": "F", "depth_ang": 1.61, "moved_outwards_ang": -0.06, "moved_sideways_ang": 0.03, "neighbours_ang": "1 Mg at 1.897, 1 Mg at 1.955, 1 Mg at 2.002", "bader_charge_e": -0.86}], "structure": {"cell_ang": [[4.61, 0.0, 0.0], [0.0, 4.61, 0.0], [0.0, 0.0, 29.2]], "atoms_ang": ["Mg -2.305 -2.305 6.461", "F -0.995 -3.616 6.216", "F -3.616 -0.995 6.216", "Mg 0.000 0.000 7.638", "F -1.376 -1.376 7.828", "F -3.235 -3.235 7.828", "Mg -2.305 -2.305 9.339", "F -0.909 -3.701 9.252", "F -3.701 -0.909 9.252", "Mg 0.000 0.000 10.776", "F -1.393 -1.393 10.817", "F -3.217 -3.217 10.817", "Mg -2.305 -2.305 12.321", "F -0.908 -3.702 12.321", "F -3.702 -0.908 12.321", "Mg 0.000 0.000 13.838", "F -1.397 -1.397 13.838", "F -3.214 -3.214 13.838", "Mg -2.305 -2.305 15.356", "F -0.908 -3.702 15.356", "F -3.702 -0.908 15.356", "Mg 0.000 0.000 16.873", "F -1.397 -1.397 16.873", "F -3.214 -3.214 16.873", "Mg -2.305 -2.305 18.418", "F -0.912 -3.698 18.377", "F -3.698 -0.912 18.377", "Mg 0.000 0.000 19.856", "F -1.396 -1.396 19.942", "F -3.214 -3.214 19.942", "Mg -2.305 -2.305 21.556", "F -0.929 -3.681 21.366", "F -3.681 -0.929 21.366", "Mg 0.000 0.000 22.733", "F -1.311 -1.311 22.978", "F -3.300 -3.300 22.978"]}}, "run_times": ["r²SCAN relaxation of the crystal, in VASP (6 atoms): 260 s on 16 vCPUs (AMD EPYC).", "a search of cuts and their faces on the learned potential PET-MAD (36 atoms): 203 s on 16 vCPUs (Intel Xeon).", "r²SCAN relaxation of a slab, in VASP (36 atoms): 447 s on 32 vCPUs (AMD EPYC).", "r²SCAN relaxation of a slab, from a shake, in VASP (36 atoms): 683 s on 32 vCPUs (AMD EPYC).", "r²SCAN single point of the closed cell, in VASP, 2 runs (36 atoms): 67 to 88 s each on 32 vCPUs (AMD EPYC).", "r²SCAN single point of a slab, in VASP, 3 runs (36 atoms): 214 to 391 s each on 32 vCPUs (AMD EPYC, Intel Xeon).", "r²SCAN single point of a partly opened cut, in VASP, 11 runs (36 atoms): 83 to 221 s each on 32 vCPUs (AMD EPYC, Intel Xeon).", "PBEsol relaxation of the crystal, in VASP (6 atoms): 31 s on 16 vCPUs (AMD EPYC).", "PBEsol single point of the closed cell, in VASP (36 atoms): 25 s on 32 vCPUs (AMD EPYC).", "PBEsol single point of a slab, in VASP, 2 runs (36 atoms): 76 to 113 s each on 32 vCPUs (AMD EPYC).", "PBEsol single point of a partly opened cut, in VASP (36 atoms): 95 s on 32 vCPUs (Intel Xeon).", "r²SCAN+rVV10 single point of the closed cell, in VASP (36 atoms): 79 s on 32 vCPUs (AMD EPYC).", "r²SCAN+rVV10 single point of a slab, in VASP, 2 runs (36 atoms): 147 to 254 s each on 32 vCPUs (AMD EPYC, Intel Xeon).", "r²SCAN+rVV10 single point of a partly opened cut, in VASP (36 atoms): 140 s on 32 vCPUs (AMD EPYC).", "HSE06 single point of the closed cell, in VASP (36 atoms): 1,688 s on 32 vCPUs (AMD EPYC).", "HSE06 single point of a slab, in VASP (36 atoms): 1,264 s on 32 vCPUs (Intel Xeon).", "a search of faces in a wider cell on the learned potential PET-MAD, 4 runs (72 atoms): 2,339 to 5,864 s each on 16 vCPUs (AMD EPYC, Intel Xeon).", "r²SCAN phonons and stiffness of the unstrained crystal, in VASP (24 atoms): 352 s on 32 vCPUs (Intel Xeon)."]}